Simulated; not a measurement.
{"material": "I4/mmm K₂HgO₂(101) on P-3m1 CaMg₂Bi₂(10-11)", "family": "junctions of semiconductors and insulators", "design": {"substrate": "CaMg2Bi2", "film": "K2HgO2", "fit": 1}, "method": "One abrupt interface between two stoichiometric slabs in vacuum, at 0 K, with the film strained to the substrate. Indices are on the axes of each space group's standard setting. Each crystal was relaxed beforehand in r²SCAN+rVV10 in VASP. The learned potential PET-MAD ranked its faces and endings, and with D3 chose the arrangement, and but for magnetic metals and some other magnets set the film's thinning and inner displacements and each slab's far face, which DFT holds as they are. r²SCAN+rVV10 in our DFT code (PAW, 480 eV, dipole correction) relaxed up to 6 Å on each side of the interface, and the same atoms of each slab alone, for up to three pairs of endings. The values are those of the pair with the highest work of separation less the cost of its two cuts, which is the potential's less what the bare slabs gain in DFT. Band edges are those of the unstrained bulk crystals in HSE06, plus any spin–orbit shift, lined up by the atoms' potentials in each slab's middle, and followed to the interface along any field there. The spin–orbit shifts of CaMg₂Bi₂ are HSE06's own, on that build. They're how far the whole zone's edges move, against the mean potential, when the coupling is turned on. The spin–orbit shifts of K₂HgO₂ are from r²SCAN in VASP.", "check_against_measurements": {"summary": "The valence offsets were compared with published measurements on 103 pairs, whatever face was measured, and the conduction offsets on 40, many of them derived from measured gaps. They were 0.91 and 0.93 eV off (root mean square). Half of the valence offsets were within 0.38 eV, but 19 missed by over 1 eV, and the worst by 3.9 eV. Sorted afterwards, those with a face that is said to be made neutral by a partly filled plane, or with a warning of a field, did no better than predicting no change, and those with a gap of over 6 eV were about 1.2 eV off. The work and the dipole are unchecked. About a fifth of the library was added after this comparison: most of its magnets, ordered alloys and semimetals, every crystal of over 24 atoms, and those with Pr, Nd or a noble gas.", "properties": {"valence offset": {"bar": "missed, with a mean error in a change of 0.92 eV, against a bar of 0.35 and 1.76 for predicting no change", "least_change_taken_as_resolved": "0.95 eV"}, "conduction offset": {"bar": "missed, with a mean error in a change of 0.70 eV, against a bar of 0.35 and 1.42 for predicting no change", "least_change_taken_as_resolved": "0.95 eV"}}}, "known_limit": "Our DFT code often warns that a k-mesh, which is shifted off Γ, lacks the crystal's symmetry. For 107 bulk crystals with that warning, the HSE06 gaps were within 0.1 eV of VASP's. Its effect on the slabs is untested.", "warnings": ["Nothing tests how far the two crystals would react in time, or whether this interface could be grown. Other faces, endings or oxygen contents can give very different values."], "caution": "Some of these results are doubtful; see the notes after them.", "substrate": {"formula": "CaMg2Bi2", "space_group": "P-3m1", "lattice_lengths_A": [4.734, 4.734, 7.651], "face": "(10-11)", "cells_in_the_ending": 1, "outer_planes_before_relaxing": "Mg, Bi at 0.7 Å, Ca at 1.1 Å, Bi at 1.4 Å", "on_the_relaxed_bare_face": "each element's outermost atom lies at a depth of 0.0 Å for Mg, 0.3 Å for Bi and 0.9 Å for Ca", "hse06_gap_eV": 0.5, "r2scan_rvv10_gap_without_spin_orbit_coupling_eV": 1.05, "spin_orbit_coupling_included": true, "bare_ionisation_energy_eV": 3.24, "bare_electron_affinity_eV": 2.74}, "film": {"formula": "K2HgO2", "space_group": "I4/mmm", "lattice_lengths_A": [3.856, 3.856, 13.988], "face": "(101)", "cells_in_the_ending": 1, "outer_planes_before_relaxing": "K, O at 0.7 Å, Hg at 1.2 Å, O at 1.8 Å", "on_the_relaxed_bare_face": "each element's outermost atom lies at a depth of 0.0 Å for K, 0.8 Å for O and 1.1 Å for Hg", "note": "The lattice lengths are the unstrained crystal's, and the bare levels the strained film's.", "hse06_gap_eV": 3.28, "r2scan_rvv10_gap_without_spin_orbit_coupling_eV": 2.36, "spin_orbit_coupling_included": true, "bare_ionisation_energy_eV": 3.98, "bare_electron_affinity_eV": 0.7}, "fit": "3 cells of K₂HgO₂(101) on 2 of CaMg₂Bi₂(10-11), with [13-1] along [2-1-1-3], in 82.2 Å² and 145 atoms; the film is strained by +2.4% and −4.3% in the plane and +1.2% along its normal", "values": {"valence_offset_eV": null, "conduction_offset_eV": null, "work_of_separation_J_per_m2": 0.83, "shortest_distance_across_A": 1.97, "interface_dipole_eV": null, "alignment": null}, "standard_errors": {"valence_offset_eV": null, "conduction_offset_eV": null, "interface_dipole_eV": null}, "definitions": {"valence_offset_eV": "The film's valence edge less the substrate's.", "conduction_offset_eV": "The film's conduction edge less the substrate's.", "work_of_separation_J_per_m2": "The energy to part the interface into two relaxed slabs, with the film still strained.", "shortest_distance_across_A": "The shortest distance between an atom of the substrate and one of the film.", "interface_dipole_eV": "How far joining raises the film's levels against the substrate's, from where a common vacuum level puts them.", "standard_errors": "Rough allowances for tied endings, a field in a slab, charge in r²SCAN's bands or a semimetal's gap on the k-mesh. They aren't statistical, and leave out the method's own error."}, "search": ["the learned potential PET-MAD, with D3's dispersion, relaxed 32 placings, and has a work of separation of 0.96 J/m² for this one", "CaMg₂Bi₂ ends, before relaxing and in one cell of its face, in Mg, Bi at 0.7 Å, Ca at 1.1 Å, Bi at 1.4 Å", "K₂HgO₂ ends, before relaxing and in one cell of its face, in K, O at 0.7 Å, Hg at 1.2 Å, O at 1.8 Å"], "other_endings": [], "bonding": "shortest distance across 1.97 Å (O–Mg, the film's atom first); contacts within 1.17 times their covalent radii and 0.7 Å of both atoms' shortest: O–Mg 1.2 per nm² at 1.97 Å, O–Ca 2.4 per nm² at 2.26–2.30 Å, K–Bi 8.5 per nm² at 3.47–3.97 Å, K–Mg 2.4 per nm² at 3.50–3.79 Å, K–Ca 1.2 per nm² at 3.97 Å", "structure": {"cell_A": [[2.367, 8.68, 0.0], [-9.468, 0.0, 0.0], [0.0, 0.0, 56.0]], "symbols": "Mg Bi Ca Bi Mg Mg Bi Ca Bi Mg Mg Bi Ca Bi Mg Mg Bi Ca Bi Mg Mg Bi Ca Bi Mg Mg Bi Ca Bi Mg Mg Bi Ca Bi Mg Mg Bi Ca Bi Mg Mg Bi Ca Bi Mg Mg Bi Ca Bi Mg Mg Bi Ca Bi Mg Mg Bi Ca Bi Mg Mg Bi Ca Bi Mg Mg Bi Ca Bi Mg K O Hg O K K O Hg O K K O Hg O K K O Hg O K K O Hg O K K O Hg O K K O Hg O K K O Hg O K K O Hg O K K O Hg O K K O Hg O K K O Hg O K K O Hg O K K O Hg O K K O Hg O K", "substrate_atoms": 70, "positions_from_the_learned_potential_A": [[-4.74, 2.02, 6.74], [-2.37, 3.54, 7.04], [-4.74, 5.81, 7.6], [-2.37, 8.03, 7.67], [-2.37, 0.82, 8.55], [-2.37, 3.85, 9.97], [-4.74, 5.39, 10.78], [-2.37, 7.7, 11.02], [-2.37, 1.27, 11.43], [-4.73, 2.79, 12.17], [-4.73, 5.82, 13.65], [-2.37, 7.34, 14.38], [-2.37, 0.93, 14.71], [-4.73, 3.21, 15.05], [-2.37, 4.73, 15.78], [-2.37, 7.76, 17.26], [-2.37, 0.6, 18.0], [-4.73, 2.87, 18.33], [-2.37, 5.14, 18.66], [-4.73, 6.67, 19.39], [-2.37, 1.01, 20.87], [-4.73, 2.53, 21.61], [-2.37, 4.81, 21.94], [-4.73, 7.08, 22.27], [-2.37, 8.6, 23.01], [-4.73, 2.95, 24.49], [-2.37, 4.47, 25.22], [-4.69, 6.71, 25.66], [-4.73, 0.36, 25.9], [-2.34, 1.83, 26.66], [-2.23, 4.94, 28.19], [-4.85, 6.11, 28.93], [-3.1, 8.02, 30.81], [-2.23, 2.18, 29.55], [-4.76, 3.18, 28.79], [-0.01, 2.02, 6.74], [-7.11, 3.54, 7.04], [-0.0, 5.81, 7.6], [-7.11, 8.03, 7.67], [-7.11, 0.82, 8.55], [-7.1, 3.85, 9.97], [-0.0, 5.39, 10.78], [-7.1, 7.7, 11.02], [-7.1, 1.27, 11.43], [0.0, 2.79, 12.17], [-0.0, 5.82, 13.65], [-7.1, 7.34, 14.38], [-7.1, 0.93, 14.71], [-0.0, 3.21, 15.05], [-7.1, 4.73, 15.78], [-7.1, 7.76, 17.26], [-7.1, 0.6, 18.0], [0.0, 2.87, 18.33], [-7.1, 5.14, 18.66], [0.0, 6.67, 19.39], [-7.1, 1.01, 20.87], [0.0, 2.53, 21.61], [-7.1, 4.81, 21.94], [-0.0, 7.08, 22.27], [-7.1, 8.6, 23.01], [-0.0, 2.95, 24.49], [-7.1, 4.47, 25.22], [-0.04, 6.74, 25.66], [0.01, 0.32, 25.79], [-7.11, 1.83, 26.65], [-7.39, 4.8, 28.11], [-0.02, 6.5, 29.03], [-7.03, 8.56, 28.84], [-7.24, 2.15, 29.53], [-0.04, 3.9, 30.47], [-1.05, 2.74, 49.26], [-6.29, 1.32, 48.48], [-4.69, 2.38, 48.17], [-3.08, 3.5, 47.75], [-3.45, 7.97, 46.84], [-2.09, 1.9, 45.64], [-7.21, 0.62, 44.89], [-5.61, 1.67, 44.37], [-4.0, 2.65, 43.78], [-4.4, 7.26, 43.16], [-2.93, 1.26, 41.82], [-8.06, 0.08, 41.2], [-6.45, 1.06, 40.61], [-4.84, 2.04, 40.02], [-2.86, 3.75, 39.4], [-3.77, 0.64, 38.06], [-1.79, 2.36, 37.43], [-7.31, 0.5, 36.86], [-5.75, 1.56, 36.24], [-3.72, 3.17, 35.7], [-2.28, 8.67, 34.47], [-2.66, 1.57, 33.73], [-5.71, 8.32, 33.0], [-6.38, 0.54, 32.5], [-4.61, 2.48, 32.16], [-5.78, 8.53, 49.26], [-1.55, 7.1, 48.48], [0.05, 8.17, 48.17], [-0.71, 0.6, 47.75], [-1.08, 5.07, 46.84], [-6.82, 7.69, 45.64], [-2.47, 6.41, 44.89], [-0.88, 7.46, 44.37], [0.73, 8.44, 43.78], [-2.03, 4.37, 43.16], [1.8, 7.04, 41.82], [-3.32, 5.87, 41.2], [-1.71, 6.84, 40.61], [-0.1, 7.82, 40.02], [-0.5, 0.86, 39.4], [0.97, 6.43, 38.06], [-6.53, 8.15, 37.43], [-2.55, 6.25, 36.88], [-0.95, 7.28, 36.29], [-1.3, 0.24, 35.69], [0.01, 5.8, 34.3], [-7.36, 7.37, 33.55], [-3.52, 5.65, 33.0], [-2.06, 6.87, 32.4], [0.17, 8.22, 32.09], [-3.42, 5.63, 49.26], [0.81, 4.21, 48.48], [-7.05, 5.28, 48.17], [-5.44, 6.39, 47.75], [-8.19, 2.18, 46.84], [-4.45, 4.8, 45.64], [-0.11, 3.52, 44.89], [-7.98, 4.56, 44.37], [-6.37, 5.54, 43.78], [0.34, 1.47, 43.16], [-5.3, 4.15, 41.82], [-0.96, 2.98, 41.2], [0.66, 3.95, 40.61], [-7.21, 4.93, 40.02], [-5.23, 6.65, 39.4], [-6.14, 3.54, 38.06], [-4.16, 5.26, 37.43], [-0.21, 3.38, 36.83], [-8.1, 4.41, 36.18], [-6.08, 6.03, 35.67], [-7.13, 2.85, 34.27], [-5.02, 4.51, 33.63], [-1.19, 2.72, 33.07], [0.31, 3.88, 32.39], [-6.89, 5.3, 31.89]], "relaxed_positions_A": [[-4.74, 2.02, 6.74], [-2.37, 3.54, 7.04], [-4.74, 5.81, 7.6], [-2.37, 8.03, 7.67], [-2.37, 0.82, 8.55], [-2.37, 3.85, 9.97], [-4.74, 5.39, 10.78], [-2.37, 7.7, 11.02], [-2.37, 1.27, 11.43], [-4.73, 2.79, 12.17], [-4.73, 5.82, 13.65], [-2.37, 7.34, 14.38], [-2.37, 0.93, 14.71], [-4.73, 3.21, 15.05], [-2.37, 4.73, 15.78], [-2.37, 7.76, 17.26], [-2.37, 0.6, 18.0], [-4.73, 2.87, 18.33], [-2.37, 5.14, 18.66], [-4.73, 6.67, 19.39], [-2.37, 1.01, 20.87], [-4.73, 2.53, 21.61], [-2.37, 4.81, 21.94], [-4.73, 7.08, 22.27], [-2.37, 8.6, 23.01], [-4.73, 2.95, 24.49], [-2.37, 4.47, 25.22], [-4.69, 6.72, 25.63], [-4.72, 0.37, 25.97], [-2.3, 1.82, 26.64], [-2.22, 4.91, 28.19], [-4.83, 6.05, 28.97], [-3.09, 8.04, 30.77], [-2.2, 2.13, 29.57], [-4.75, 3.05, 28.63], [-0.01, 2.02, 6.74], [-7.11, 3.54, 7.04], [-0.0, 5.81, 7.6], [-7.11, 8.03, 7.67], [-7.11, 0.82, 8.55], [-7.1, 3.85, 9.97], [-0.0, 5.39, 10.78], [-7.1, 7.7, 11.02], [-7.1, 1.27, 11.43], [0.0, 2.79, 12.17], [0.0, 5.82, 13.65], [-7.1, 7.34, 14.38], [-7.1, 0.93, 14.71], [0.0, 3.21, 15.05], [-7.1, 4.73, 15.78], [-7.1, 7.76, 17.26], [-7.1, 0.6, 18.0], [0.0, 2.87, 18.33], [-7.1, 5.14, 18.66], [0.0, 6.67, 19.39], [-7.1, 1.01, 20.87], [0.0, 2.53, 21.61], [-7.1, 4.81, 21.94], [0.0, 7.08, 22.27], [-7.1, 8.6, 23.01], [0.0, 2.95, 24.49], [-7.1, 4.47, 25.22], [-0.03, 6.74, 25.62], [0.01, 0.3, 25.78], [-7.13, 1.83, 26.63], [-7.37, 4.79, 28.11], [-0.02, 6.49, 29.07], [-7.01, 8.52, 28.8], [-7.24, 2.12, 29.56], [-0.02, 3.87, 30.47], [-1.09, 2.74, 49.21], [-6.33, 1.32, 48.43], [-4.73, 2.38, 48.12], [-3.11, 3.5, 47.7], [-3.49, 7.97, 46.78], [-2.12, 1.91, 45.58], [-7.24, 0.62, 44.83], [-5.65, 1.67, 44.32], [-4.04, 2.65, 43.73], [-4.43, 7.26, 43.11], [-2.97, 1.26, 41.77], [-8.1, 0.08, 41.14], [-6.48, 1.06, 40.56], [-4.88, 2.04, 39.97], [-2.9, 3.75, 39.35], [-3.81, 0.64, 38.0], [-1.83, 2.37, 37.38], [-7.35, 0.5, 36.82], [-5.78, 1.55, 36.25], [-3.75, 3.18, 35.63], [-2.29, 8.69, 34.43], [-2.68, 1.6, 33.73], [-5.7, 8.35, 32.99], [-6.37, 0.56, 32.51], [-4.6, 2.53, 32.09], [-5.82, 8.53, 49.21], [-1.59, 7.1, 48.43], [0.01, 8.17, 48.12], [-0.75, 0.6, 47.7], [-1.12, 5.07, 46.78], [-6.86, 7.69, 45.58], [-2.51, 6.41, 44.83], [-0.91, 7.46, 44.32], [0.69, 8.44, 43.73], [-2.07, 4.37, 43.11], [1.76, 7.04, 41.77], [-3.36, 5.87, 41.14], [-1.75, 6.84, 40.56], [-0.14, 7.82, 39.97], [-0.54, 0.86, 39.35], [0.93, 6.43, 38.0], [-6.56, 8.15, 37.38], [-2.58, 6.25, 36.84], [-0.98, 7.26, 36.29], [-1.33, 0.24, 35.61], [-0.03, 5.82, 34.2], [-7.35, 7.41, 33.56], [-3.52, 5.68, 33.0], [-2.05, 6.89, 32.43], [0.2, 8.25, 32.05], [-3.45, 5.63, 49.21], [0.77, 4.21, 48.43], [-7.09, 5.28, 48.12], [-5.48, 6.39, 47.7], [-8.22, 2.18, 46.78], [-4.49, 4.8, 45.58], [-0.14, 3.52, 44.83], [-8.01, 4.56, 44.32], [-6.41, 5.54, 43.73], [0.3, 1.47, 43.11], [-5.34, 4.15, 41.77], [-0.99, 2.98, 41.14], [0.62, 3.95, 40.56], [-7.24, 4.93, 39.97], [-5.27, 6.65, 39.35], [-6.17, 3.54, 38.0], [-4.2, 5.26, 37.38], [-0.24, 3.37, 36.78], [-8.13, 4.39, 36.17], [-6.12, 6.02, 35.59], [-7.16, 2.85, 34.16], [-5.02, 4.54, 33.64], [-1.21, 2.73, 33.05], [0.31, 3.87, 32.41], [-6.89, 5.32, 31.83]], "largest_force_eV_per_A": 0.015}, "notes_on_the_results": {"warnings": ["The joined cell has rearranged, moving an atom of Ca in CaMg₂Bi₂ by 1.9 Å, and another search could end elsewhere.", "The comparison with measurements had no search of the whole zone, and took every spin–orbit shift from r²SCAN, so it doesn't test how the edges of CaMg₂Bi₂ are found here."], "why_null": "Values of valence_offset_eV, conduction_offset_eV, interface_dipole_eV and alignment that aren't known to be sound are left out."}, "run_times": ["structure search with the learned potential PET-MAD and D3 (145 atoms): 238 s on 16 vCPUs (AMD EPYC).", "r²SCAN+rVV10 potentials and edges of a bulk crystal in our DFT code, 2 runs (5 atoms): 5 to 7 s each on 16 vCPUs (AMD EPYC).", "HSE06 band edges of a bulk crystal in our DFT code, 2 runs (5 atoms): 10 to 15 s each on 16 vCPUs (AMD EPYC).", "r²SCAN+rVV10 relaxation of a slab in our DFT code, 3 runs (70 to 145 atoms): 103 to 490 s each on 16 vCPUs (AMD EPYC, Intel Xeon).", "r²SCAN+rVV10 single point of a slab in our DFT code, 3 runs (70 to 145 atoms): 61 to 432 s each on 16 vCPUs (AMD EPYC, Intel Xeon).", "HSE06 band edges of CaMg₂Bi₂, at listed points and over the zone, in our DFT code (5 atoms): 13 s on 16 vCPUs (AMD EPYC).", "HSE06 band edges of CaMg₂Bi₂ over the zone, without and with spin–orbit coupling, each started from r²SCAN, in our DFT code (5 atoms): 109 s on 16 vCPUs (Intel Xeon).", "HSE06 band edges of K₂HgO₂, at listed points and over the zone, in our DFT code (5 atoms): 9 s on 16 vCPUs (AMD EPYC)."]}